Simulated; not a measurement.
{"formula": "Sc2InGe", "space_group": "P2_1/m", "property": "orbital make-up of the electronic states", "method": {"name": "r²SCAN, with Löwdin's projections of the states", "program": "our DFT code", "known_error": "In our tests on 61 crystals, our DFT code and VASP agreed within 0.05 eV on a centre and 1 point on a share nine times in ten, but another choice of orbitals often changes a share by 10 to 60% of itself, and typically moves a centre by 0.1 eV, or by 0.3 for an early metal's d and 0.7 for a metal's p."}, "notes": ["Our DFT code projects the states on free atoms' orbitals, made orthogonal by Löwdin's method, and our own script averages over energy, so counts and shares are approximate.", "A shell's centre is the mean energy of the middle 80% of its filled states, over all its element's atoms, and its marks are the means around their 10% and 90% points. Its count includes its share of the bonds, so a formally empty shell has one too.", "Energies are from the Fermi level, and states are counted down to −17 eV. A shell may have gaps between its marks, so its centre is a mean and needn't be a level. Weight in a distant band can pull a mark far out, and the centre too.", "Densities of states are of both spins, and are converged to about 5%, except beside narrow peaks and in dips. Those at the Fermi level are averaged over about 0.1 eV, so beside a steep edge they take in its tail.", "The rest of the states lies in shells that aren't named, such as most elements' outer s, or in no orbital, as between the atoms. Most metals' empty p shells aren't projected on, so their neighbours' counts and shares take in part of that weight.", "The d shell of Sc is wide enough to take in part of the neighbours' states, so its weight in the filled states and at the Fermi level can be too high.", "These states are calculated without spin–orbit coupling, which would split In 5p."], "structure": {"cell": {"a": 5.71, "b": 3.911, "c": 8.118, "beta": 107.33}, "sites": [["Sc", "2e", 0.1714, 0.25, 0.4147], ["Sc", "2e", 0.7244, 0.25, 0.9422], ["In", "2e", 0.607, 0.25, 0.2998], ["Ge", "2e", 0.1219, 0.25, 0.8002]], "relaxed_in": "r²SCAN", "starting_structure": "a guess, made by putting other elements into a known structure and scaling its cell"}, "values": {"filled_shells": {"Sc 3d": {"electrons_per_atom": 1.8, "centre_eV": -1.51, "lower_mark_eV": -5.2, "upper_mark_eV": -0.2}, "In 5s": {"electrons_per_atom": 1.2, "centre_eV": -5.64, "lower_mark_eV": -9.1, "upper_mark_eV": -2.1}, "In 5p": {"electrons_per_atom": 2.4, "centre_eV": -2.37, "lower_mark_eV": -7.2, "upper_mark_eV": -0.6}, "Ge 4s": {"electrons_per_atom": 1.4, "centre_eV": -8.66, "lower_mark_eV": -9.9, "upper_mark_eV": -4.9}, "Ge 4p": {"electrons_per_atom": 3.2, "centre_eV": -2.65, "lower_mark_eV": -5.5, "upper_mark_eV": -1.1}}, "states_at_the_fermi_level_per_eV_per_atom": 0.67, "mean_states_per_eV_per_atom_in_ranges_from_the_fermi_level": {"−1.5 to 0 eV": 0.62, "−0.3 to 0 eV": 0.73, "0 to 0.3 eV": 0.59, "0 to 1.5 eV": 0.59}, "shares_at_the_fermi_level_percent": {"Sc 3d": 75, "In 5p": 13, "Ge 4p": 6, "the rest": 5}, "states_at_the_fermi_level_per_eV_per_atom_of_its_element": {"Sc 3d": 1.0, "In 5s": 0.012, "In 5p": 0.34, "Ge 4s": 0.01, "Ge 4p": 0.16}}, "ground_state": {"method": "r²SCAN", "program": "our DFT code", "energy_above_hull_meV_per_atom": 87, "magnetic_order": "none"}, "notes_on_the_results": {"notes": ["Within 1.5 eV of the Fermi level the density of states, per eV and atom and averaged over about 0.1 eV, is highest (0.84) at −1.00 eV. Within 1.5 eV of the Fermi level it is lowest (0.35) at −0.65 eV."]}, "run_times": {"this_property": ["Our DFT code, r²SCAN single point with density of states (8 atoms, 315 k-points, 1,836-point k-mesh for the density of states): 31 s on 16 vCPUs (AMD EPYC)."]}}